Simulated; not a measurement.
{"series": "The (001) films of NbAs (TaAs type) whose faces are the two unlike sides of one cut, with the upper ending in Nb, with Cl on the upper face", "what_changes": "the thickness", "about": "These values are gathered from the members' own records, and the series may have further members that aren't given here. A pair of members is compared in the methods that have both. The methods disagree on it if two put it in opposite orders, each by more than any stated margin, and it's otherwise too close to tell if one is within that margin. Signs are counted likewise. A percentage is null where the mean size is within the margin. Agreement between methods doesn't show that they're right.", "quantities": [{"quantity": "the ballistic conductance per area along [010], in 1/(fΩ m²)", "methods_and_checks": ["Plane-wave DFT in VASP, for perfect, free-standing cuts through the crystal, relaxed in r²SCAN, and scaled to each other method's lattice. The cover has one atom in each repeat of the bare film, or 8.3 per nm². It's perfectly ordered, so it changes the bands but scatters nothing. Its atoms lie 3.5 Å apart, in rows that are 3.5 Å apart and run at 0° to [010] and 90° to [100]. PBEsol+SOC has spin–orbit coupling. Sizes are nominal. The ballistic conductance counts the open channels at 300 K, and isn't a resistivity. It hasn't been checked against measurements."], "members": [{"member": "0.59 nm, of Nb2As2Cl", "note": "Of the bare film. It has moments in r²SCAN, unlike the bulk in these runs. r²SCAN tends to overestimate a metal's moments, so they may be too large or spurious.", "r²SCAN": 0.285, "PBEsol": 0.274, "RPBE": 0.254, "PBEsol+SOC": 0.287}, {"member": "1.18 nm, of Nb4As4Cl", "note": "Of the bare film. It has moments in r²SCAN, unlike the bulk in these runs. r²SCAN tends to overestimate a metal's moments, so they may be too large or spurious.", "r²SCAN": 0.22, "PBEsol": 0.261, "RPBE": 0.231, "PBEsol+SOC": 0.26}], "agreement": {"margin": 0.001, "all methods": {"on_each_member's_sign": {"agree": 2, "disagree": 0}, "on_each_pair's_order": {"agree": 1, "disagree": 0}}, "PBEsol against r²SCAN": {"on_each_member's_sign": {"agree": 2, "disagree": 0}, "on_each_pair's_order": {"agree": 1, "disagree": 0}, "mean_difference": 0.015, "mean_absolute_difference_as_percent_of_the_mean_size": 10.3, "mean_absolute_difference_in_changes_between_members_as_percent_of_their_mean_size": 80.0}, "RPBE against r²SCAN": {"on_each_member's_sign": {"agree": 2, "disagree": 0}, "on_each_pair's_order": {"agree": 1, "disagree": 0}, "mean_difference": -0.01, "mean_absolute_difference_as_percent_of_the_mean_size": 8.3, "mean_absolute_difference_in_changes_between_members_as_percent_of_their_mean_size": 64.6}, "PBEsol+SOC against r²SCAN": {"on_each_member's_sign": {"agree": 2, "disagree": 0}, "on_each_pair's_order": {"agree": 1, "disagree": 0}, "mean_difference": 0.021, "mean_absolute_difference_as_percent_of_the_mean_size": 8.3, "mean_absolute_difference_in_changes_between_members_as_percent_of_their_mean_size": 58.5}}}, {"quantity": "the ballistic conductance per area along [100], in 1/(fΩ m²)", "methods_and_checks": ["Plane-wave DFT in VASP, for perfect, free-standing cuts through the crystal, relaxed in r²SCAN, and scaled to each other method's lattice. The cover has one atom in each repeat of the bare film, or 8.3 per nm². It's perfectly ordered, so it changes the bands but scatters nothing. Its atoms lie 3.5 Å apart, in rows that are 3.5 Å apart and run at 0° to [010] and 90° to [100]. PBEsol+SOC has spin–orbit coupling. Sizes are nominal. The ballistic conductance counts the open channels at 300 K, and isn't a resistivity. It hasn't been checked against measurements."], "members": [{"member": "0.59 nm, of Nb2As2Cl", "note": "Of the bare film. It has moments in r²SCAN, unlike the bulk in these runs. r²SCAN tends to overestimate a metal's moments, so they may be too large or spurious.", "r²SCAN": 0.698, "PBEsol": 0.718, "RPBE": 0.67, "PBEsol+SOC": 0.73}, {"member": "1.18 nm, of Nb4As4Cl", "note": "Of the bare film. It has moments in r²SCAN, unlike the bulk in these runs. r²SCAN tends to overestimate a metal's moments, so they may be too large or spurious.", "r²SCAN": 0.468, "PBEsol": 0.523, "RPBE": 0.484, "PBEsol+SOC": 0.511}], "agreement": {"margin": 0.001, "all methods": {"on_each_member's_sign": {"agree": 2, "disagree": 0}, "on_each_pair's_order": {"agree": 1, "disagree": 0}}, "PBEsol against r²SCAN": {"on_each_member's_sign": {"agree": 2, "disagree": 0}, "on_each_pair's_order": {"agree": 1, "disagree": 0}, "mean_difference": 0.0375, "mean_absolute_difference_as_percent_of_the_mean_size": 6.4, "mean_absolute_difference_in_changes_between_members_as_percent_of_their_mean_size": 15.2}, "RPBE against r²SCAN": {"on_each_member's_sign": {"agree": 2, "disagree": 0}, "on_each_pair's_order": {"agree": 1, "disagree": 0}, "mean_difference": -0.006, "mean_absolute_difference_as_percent_of_the_mean_size": 3.8, "mean_absolute_difference_in_changes_between_members_as_percent_of_their_mean_size": 19.1}, "PBEsol+SOC against r²SCAN": {"on_each_member's_sign": {"agree": 2, "disagree": 0}, "on_each_pair's_order": {"agree": 1, "disagree": 0}, "mean_difference": 0.0375, "mean_absolute_difference_as_percent_of_the_mean_size": 6.4, "mean_absolute_difference_in_changes_between_members_as_percent_of_their_mean_size": 4.8}}}, {"quantity": "the adsorption energy over half a molecule, in eV", "methods_and_checks": ["Plane-wave DFT in VASP, for perfect, free-standing cuts through the crystal, relaxed in r²SCAN, and scaled to each other method's lattice. The cover has one atom in each repeat of the bare film, or 8.3 per nm². It's perfectly ordered, so it changes the bands but scatters nothing. Its atoms lie 3.5 Å apart, in rows that are 3.5 Å apart and run at 0° to [010] and 90° to [100]. PBEsol+SOC has spin–orbit coupling. Sizes are nominal. The ballistic conductance counts the open channels at 300 K, and isn't a resistivity. It hasn't been checked against measurements."], "members": [{"member": "0.59 nm, of Nb2As2Cl", "note": "Of the bare film. It has moments in r²SCAN, unlike the bulk in these runs. r²SCAN tends to overestimate a metal's moments, so they may be too large or spurious.", "r²SCAN": -3.35, "PBEsol": -3.35, "RPBE": -2.87}, {"member": "1.18 nm, of Nb4As4Cl", "note": "Of the bare film. It has moments in r²SCAN, unlike the bulk in these runs. r²SCAN tends to overestimate a metal's moments, so they may be too large or spurious.", "r²SCAN": -3.32, "PBEsol": -3.32, "RPBE": -2.84}], "agreement": {"margin": 0.03, "all methods": {"on_each_member's_sign": {"agree": 2, "disagree": 0}, "on_each_pair's_order": {"agree": 0, "disagree": 0, "too_close_to_tell": 1}}, "PBEsol against r²SCAN": {"on_each_member's_sign": {"agree": 2, "disagree": 0}, "on_each_pair's_order": {"agree": 0, "disagree": 0, "too_close_to_tell": 1}, "mean_difference": 0.0, "mean_absolute_difference_as_percent_of_the_mean_size": 0.0, "mean_absolute_difference_in_changes_between_members_as_percent_of_their_mean_size": 0.0}, "RPBE against r²SCAN": {"on_each_member's_sign": {"agree": 2, "disagree": 0}, "on_each_pair's_order": {"agree": 0, "disagree": 0, "too_close_to_tell": 1}, "mean_difference": 0.48, "mean_absolute_difference_as_percent_of_the_mean_size": 14.4, "mean_absolute_difference_in_changes_between_members_as_percent_of_their_mean_size": 0.0}}}]}